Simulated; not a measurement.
{"formula": "FrRb2F3", "space_group": "Immm", "property": "effective masses", "method": {"name": "r²SCAN without spin–orbit coupling or phonons, as the bare bands' conductivity masses, averaged over each edge's carriers at 300 K", "program": "The DFT code and BoltzTraP2 26.3.1", "known_error": "In our tests against HSE06 with spin–orbit coupling, r²SCAN's mean masses were 8% off for the electrons of 12 semiconductors and 13% off for the holes of nine, which were mostly too light."}, "notes": ["A carrier's mass is the harmonic mean over directions.", "The distance to the next band is the least at one k-point, among the states within 0.1 eV of the edge.", "Spin–orbit coupling on its heavy atoms can change the masses markedly.", "Values are capped at 50 mₑ. A heavier mass is only rough, and the interpolation's noise can make it far too light.", "Coordinates of k are in the reciprocal axes of the conventional cell.", "The remaining notes are on the crystal's structure and ground state.", "Nearly all the compounds of Fr from which the hull is built are copies of like elements' compounds, so a missing competing phase is likelier than usual.", "The gap of a halide in r²SCAN is typically 25 to 35% too narrow, by our tests.", "With spin–orbit coupling a gap in r²SCAN is usually too narrow, so it needn't be nearer the real one than the gap without."], "structure": {"cell": {"a": 4.109, "b": 5.852, "c": 12.343}, "sites": [["Fr", "2a", 0, 0, 0], ["Rb", "4i", 0, 0, 0.3335], ["F", "2d", 0.5, 0, 0.5], ["F", "4j", 0.5, 0, 0.1823]], "relaxed_in": "r²SCAN", "starting_structure": "a guess, made by putting other elements into another crystal's structure, with its cell estimated from like compounds, by learned potentials and a fit to DFT's volumes"}, "values": {"electron_mass_mₑ": 0.42, "electron_masses_by_direction_mₑ": {"along a": 0.4, "along b": 0.43, "along c": 0.45}, "electron_density_of_states_mass_mₑ": 0.42, "effective_density_of_conduction_states_at_300_K_per_cm3": 6.8e+18, "conduction_bottom_at": "Γ", "distance_to_the_next_conduction_band_eV": 1.8, "hole_mass_mₑ": 1.5, "hole_masses_by_direction_mₑ": {"along b": 0.5, "along a": "over 50", "along c": "over 50"}, "hole_density_of_states_mass_mₑ": 11, "effective_density_of_valence_states_at_300_K_per_cm3": 8.7e+20, "valence_top_at": "zone-boundary point k = (0, 0, 1)", "distance_to_the_next_valence_band_eV": 0.15}, "ground_state": {"method": "r²SCAN", "program": "dft", "energy_above_hull_meV_per_atom": 15, "magnetic_order": "none"}, "notes_on_the_results": {"notes": ["The valence band comes within 0.02 eV of its top at Γ too.", "Holes, whose edge lies at the zone-boundary point k = (0, 0, 1): 0.50 mₑ along b, 180 along a and 8800 along c, with a harmonic mean of 1.51. Their band comes within 0.02 eV of that edge at Γ, where the gap counts as direct. Their density-of-states mass, with all bands and valleys, is 10.6 mₑ. At the edge's own wavevector, the next band lies 0.36 eV lower. Among the states within 0.1 eV of the edge, that vertical distance falls to about 0.15 eV."]}, "run_times": {"this_property": ["r²SCAN single point with band energies, 4 runs (6 atoms, 64 k-points): from 5 s (bands at 4 k-points) to 22 s (bands at 251 k-points) on 4 vCPUs (Intel Xeon), summing to 43 s.", "r²SCAN single point with band energies, 3 runs (6 atoms, 64 k-points): from 7 s (bands at 272 k-points) to 8 s (bands at 320 k-points) on 16 vCPUs (Intel Xeon), summing to 22 s.", "BoltzTraP2, band interpolation and Boltzmann transport (6 atoms, 4 bands, 561 irreducible k-points): 33 s on 4 vCPUs (AMD EPYC).", "Together these used 11 vCPU-minutes."]}}